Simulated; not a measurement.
{"formula": "Dy6CrSi2S14", "space_group": "P1", "property": "effective masses", "method": {"name": "r²SCAN without spin–orbit coupling or phonons, as the bare bands' conductivity masses, averaged over each edge's carriers at 300 K", "program": "Our DFT code and BoltzTraP2 26.3.1", "known_error": "We have no test on magnets or on bands as narrow as its holes', whose masses depend strongly on the functional, and whose real carriers often hop as small polarons."}, "notes": ["A carrier's mass is the harmonic mean over directions.", "The distance to the next band is the least at one k-point, among the states within 0.1 eV of the edge.", "Real 4f levels, which are left out, can lie within the gap, and then take the place of a band edge.", "The moments are held in their order, which a real crystal may have lost at 300 K. Another order, even of nearly the same energy, can halve or double a heavy mass.", "The remaining notes are on the crystal's structure and ground state.", "Dy is calculated as trivalent, with its 4f electrons held in the core, so their moment and levels are left out. Its PAW file is pslibrary's, regenerated with an added f projector that was set by agreement with VASP.", "r²SCAN can choose the wrong magnetic order, or give one to a crystal that really has none."], "caution": "Some of these results are doubtful; see the notes after them.", "values": {"electron_mass_mₑ": 2.6, "electron_masses_by_direction_mₑ": {"at 10° from [1−10]": 1.7, "at 22° from a": 2.0, "at 7° from the normal to the ab plane": 12}, "electron_density_of_states_mass_mₑ": 3.4, "effective_density_of_conduction_states_at_300_K_per_cm3": 1.6e+20, "distance_to_the_next_conduction_band_of_its_spin_eV": 0.01, "hole_mass_mₑ": 14, "hole_masses_by_direction_mₑ": {"at 6° from the normal to the ab plane": 8.0, "at 8° from b": 22, "at 6° from the normal to the bc plane": 25}, "hole_density_of_states_mass_mₑ": 9.3, "effective_density_of_valence_states_at_300_K_per_cm3": 7.1e+20, "distance_to_the_next_valence_band_of_its_spin_eV": 1.27}, "structure": {"cell": {"a": 5.67, "b": 9.745, "c": 9.84, "alpha": 60.59, "beta": 89.61, "gamma": 89.99}, "sites": [["Dy", "1a", 0, 0, 0], ["Dy", "1a", 0.0014, 0.5146, 0.9041], ["Dy", "1a", 0.4952, 0.7447, 0.546], ["Dy", "1a", 0.496, 0.6438, 0.1338], ["Dy", "1a", 0.4985, 0.2271, 0.6424], ["Dy", "1a", 0.9977, 0.1033, 0.4094], ["Cr", "1a", 0.7809, 0.8728, 0.7694], ["Si", "1a", 0.4149, 0.2038, 0.1046], ["Si", "1a", 0.9078, 0.5402, 0.4394], ["S", "1a", 0.0139, 0.1168, 0.6829], ["S", "1a", 0.0161, 0.7848, 0.616], ["S", "1a", 0.0319, 0.7082, 0.032], ["S", "1a", 0.2655, 0.3524, 0.1841], ["S", "1a", 0.2649, 0.9759, 0.2474], ["S", "1a", 0.2684, 0.2868, 0.8782], ["S", "1a", 0.2776, 0.5372, 0.443], ["S", "1a", 0.5298, 0.0356, 0.5125], ["S", "1a", 0.546, 0.962, 0.9243], ["S", "1a", 0.5469, 0.6301, 0.8644], ["S", "1a", 0.7591, 0.4573, 0.6659], ["S", "1a", 0.7603, 0.3936, 0.3573], ["S", "1a", 0.7597, 0.768, 0.2971], ["S", "1a", 0.7845, 0.2068, 0.1027]], "relaxed_in": "r²SCAN", "starting_structure": "a guess, made by putting other elements into another crystal's structure, and relaxing or resizing it with learned potentials"}, "ground_state": {"method": "r²SCAN", "program": "our DFT code", "energy_above_hull_meV_per_atom": 0, "magnetic_order_without_4f_moments": "antiferromagnetic"}, "notes_on_the_results": {"notes": ["The gap of these bands, 0.58 eV, is well under HSE06's, 1.72, but HSE06 can overstate the gaps of such compounds, so either may be the nearer.", "The real crystal may be a metal, without these band edges.", "The magnetic cell is twice as large as the crystal's primitive cell. That folds the bands, so the next band can be the same one, brought from another wavevector.", "The remaining notes are on the crystal's structure and ground state.", "The crystal's relaxation began in space group P3 with 23 atoms in the primitive cell, and didn't keep that symmetry.", "Without a U, the gap in r²SCAN of a compound with moments on an open d shell can be several times too narrow."]}, "run_times": {"this_property": ["Our DFT code, r²SCAN single point with band energies, 6 runs (46 atoms, 48 k-points, spin-polarised): from 60 s (bands at 2 k-points) to 19 min (bands at 320 k-points) on 16 vCPUs, summing to 41 min.", "BoltzTraP2, band interpolation and Boltzmann transport (46 atoms, 10 bands, 521 irreducible k-points): 4 s on 4 vCPUs (Intel Xeon).", "Together these used 11 vCPU-hours."]}}